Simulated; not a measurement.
{"property": "segregation of a dopant, solute or vacancy to a planar fault", "host": "InN", "host_structure": "wurtzite", "fault": "inversion domain boundary of the type IDB* on (1 0 -1 0)", "guest": "interstitial Na, at a charge of +1", "series": ["Interstitials at the inversion domain boundary of the type IDB* on (1 0 -1 0) in wurtzite InN"], "definition": "A segregation energy is that of the cell with the guest at a site, less that with it at the reference, 6.2 Å from the fault's middle. A negative one means that the fault binds the guest. The two elements change places across the boundary, and one side is shifted by c/2, so that as built no like atoms bond. The cell has a uniform background of opposite charge, and no free carriers. The record is for this charge alone, which needn't be the stable one.", "method": "r²SCAN, with plane waves and PAW, in a fixed periodic cell of 288 sites, in which the faults lie 18 Å apart and the guest 10.6 Å from its images. The learned potential PET-MAD, which knows no charge, relaxed 38 starts, in the empty spheres and bonds near the fault and far from it. r²SCAN relaxed every atom from 20 starts, among them the potential's lowest forms, shaken and without symmetry. The plane waves faded out smoothly about a cutoff of 510 eV, with Gaussian smearing of 0.01 eV, and energies are taken to zero width. The k-mesh was 2×2×1, shifted off Γ. The DFT code's search for lower electronic states ran on each final structure, and included magnetic ones. HSE06 and PBEsol repeated the main sites as single points on r²SCAN's structures, at 480 and 480 eV. The structures were scaled by 0.998 for PBEsol, which brings the pure host to that functional's own volume. There is no spin–orbit coupling, and no vibration or temperature. Neighbours are listed out to 2.64 Å, or to 1.22 times the nearest one's distance if that is more.", "known_errors": "No segregation energy has been checked against a measurement. Wider or longer cells moved ten guests' energies by 0.003 eV (3%) on average, and at most by 0.019. A search with about three times the starts, and harder shakes, changed one of 32 cases drawn at random by over 0.01 eV: an interstitial H, by 0.08. None of those guests had a lone pair.", "segregation_energy_on_the_lowest_site_found_in_the_fault's_own_layers_eV": {"r2SCAN": -0.655, "HSE06": -0.65, "PBEsol": -0.651}, "agreement": "The methods agree on the sign. They span 0.005, or 1% of their mean size.", "sites": [{"height_ang": 0.0, "segregation_energy_eV": {"r2SCAN": -0.655, "HSE06": -0.65, "PBEsol": -0.651}, "r2SCAN": {"neighbours_ang": "2 N at 2.337, 2 In at 2.583, 4 N at 2.635, 4 In at 2.840", "bader_charge_e": 0.81, "gap_on_a_mesh_that_misses_the_band_edges_eV": 1.1}}, {"height_ang": 0.0, "segregation_energy_eV": {"r2SCAN": 0.206}, "r2SCAN": {"neighbours_ang": "4 N at 2.325, 4 In at 2.547, 2 N at 2.643, 2 In at 2.811", "bader_charge_e": 0.8, "gap_on_a_mesh_that_misses_the_band_edges_eV": 1.09}}, {"height_ang": -2.6, "segregation_energy_eV": {"r2SCAN": -0.227}, "r2SCAN": {"neighbours_ang": "1 N at 2.353, 2 N at 2.512, 2 N at 2.545, 1 In at 2.704, 2 In at 2.727, 2 In at 2.759", "bader_charge_e": 0.81, "gap_on_a_mesh_that_misses_the_band_edges_eV": 1.1}}, {"height_ang": -3.07, "segregation_energy_eV": {"r2SCAN": -0.015}, "r2SCAN": {"neighbours_ang": "1 N at 2.248, 2 N at 2.291, 2 In at 2.549, 1 In at 2.573, 2 N at 2.651, 1 N at 2.692", "bader_charge_e": 0.8, "gap_on_a_mesh_that_misses_the_band_edges_eV": 1.09}}, {"height_ang": 3.13, "segregation_energy_eV": {"r2SCAN": 0.011}, "r2SCAN": {"neighbours_ang": "1 N at 2.276, 2 N at 2.291, 1 In at 2.534, 2 In at 2.545, 2 N at 2.627, 1 N at 2.662", "bader_charge_e": 0.8, "gap_on_a_mesh_that_misses_the_band_edges_eV": 1.1}}, {"height_ang": -6.17, "segregation_energy_eV": {"r2SCAN": 0.019}, "r2SCAN": {"neighbours_ang": "3 N at 2.280, 3 In at 2.548, 2 N at 2.659, 1 N at 2.678", "bader_charge_e": 0.8, "gap_on_a_mesh_that_misses_the_band_edges_eV": 1.11}}, {"height_ang": 6.18, "role": "the reference", "stands_at_eV": 0.0, "r2SCAN": {"neighbours_ang": "1 N at 2.278, 2 N at 2.284, 3 In at 2.547, 2 N at 2.651, 1 N at 2.677", "bader_charge_e": 0.8, "gap_on_a_mesh_that_misses_the_band_edges_eV": 1.12}}, {"height_ang": 9.24, "segregation_energy_eV": {"r2SCAN": 0.006}, "r2SCAN": {"neighbours_ang": "1 N at 2.277, 2 N at 2.283, 3 In at 2.548, 2 N at 2.655, 1 N at 2.678", "bader_charge_e": 0.8, "gap_on_a_mesh_that_misses_the_band_edges_eV": 1.13}}], "clean_fault_r2SCAN": {"energy_mJ_per_m2": 209, "expansion_along_the_normal_ang": 0.058, "volume_for_each_site_ang3": 15.64}, "perfect_crystal_r2SCAN": {"space_group": "P6_3mc (186)", "unstrained_cell_to_which_the_indices_refer": {"a_ang": 3.548, "b_ang": 3.548, "c_ang": 5.722, "alpha": 90.0, "beta": 90.0, "gamma": 120.0}, "bulk_modulus_at_fixed_shape_and_sites_GPa": 140, "unstrained_gap_eV": 0.08}, "structures_r2SCAN": {"about": "The atoms are those nearest the guest, in Å from it, with z along the fault's normal.", "cell_ang": [[10.643, 0.0, 0.0], [0.0, 11.444, 0.0], [0.0, 0.0, 36.984]], "at_a_height_of_0.0_ang": ["Na 0.000 0.000 0.000", "N 0.000 1.036 2.095", "N 0.000 -1.036 -2.095", "In 0.000 1.197 -2.289", "In 0.000 -1.197 2.289", "N 1.710 1.715 -1.036", "N 1.710 -1.715 1.036", "N -1.710 1.715 -1.036", "N -1.710 -1.715 1.036", "In 1.813 1.842 1.176", "In 1.813 -1.842 -1.176", "In -1.813 1.842 1.176", "In -1.813 -1.842 -1.176"], "at_the_reference": ["Na 0.000 0.000 0.000", "N 0.000 1.038 2.028", "N 1.759 1.035 -1.024", "N -1.759 1.035 -1.024", "In 1.929 -1.209 -1.141", "In -1.929 -1.209 -1.141", "In 0.000 -1.207 2.244", "N 1.733 -1.745 0.990", "N -1.733 -1.745 0.990", "N 0.000 -1.754 -2.021", "In 1.834 1.824 1.057", "In -1.834 1.824 1.057", "In 0.000 1.820 -2.133"]}, "run_times": ["r²SCAN relaxation of the perfect crystal, in the DFT code (4 atoms): 14 s on 8 vCPUs (AMD EPYC).", "a search of a boundary's structures on the learned potential PET-MAD (48 atoms): 53 s on 16 vCPUs (AMD EPYC).", "r²SCAN relaxation of a fault, with single points of it and of the perfect crystal, in the DFT code (48 atoms): 321 s on 16 vCPUs (AMD EPYC).", "a search of a guest's sites and forms on the learned potential PET-MAD (288 atoms): 390 s on 16 vCPUs (AMD EPYC).", "r²SCAN runs of the wide cell without a guest, in the DFT code, 2 runs (288 atoms): 54 to 540 s each on 16 vCPUs (Intel Xeon).", "r²SCAN relaxation and single point of a guest at one site, in the DFT code, 18 runs (289 atoms): 642 to 3,385 s each on 16 vCPUs (AMD EPYC, Intel Xeon).", "r²SCAN relaxation and single point of a guest at one site, in the DFT code, 2 runs (289 atoms): 468 to 1,540 s each on 32 vCPUs (AMD EPYC, Intel Xeon).", "HSE06 single points on r²SCAN's structures, in the DFT code (289 atoms): 5,084 s on 60 vCPUs (Intel Xeon).", "PBEsol search for the perfect crystal's volume, in the DFT code (4 atoms): 5 s on 8 vCPUs (AMD EPYC).", "PBEsol single points on r²SCAN's structures, in the DFT code, 2 runs (289 atoms): 448 to 1,435 s each on 16 vCPUs (AMD EPYC, Intel Xeon)."]}